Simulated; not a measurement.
{"stack": "amorphous Hf₀.₅Zr₀.₅O₂ on amorphous SiO₂", "model": "The clean cell has 225 atoms and is 11.0 × 11.0 Å in the plane. It repeats 12 Å of amorphous Hf₀.₅Zr₀.₅O₂ and 12 Å of amorphous SiO₂, with no vacuum. The periodic stack has 12 Å of amorphous Hf₀.₅Zr₀.₅O₂ and 12 Å of amorphous SiO₂, with two abrupt interfaces and no hydrogen. Both glasses were melted and quenched together, with walls to keep their cations from mixing, on the learned potential NEP89, and then annealed on the learned potential PET-MAD, while a restraint kept the layers from polarising along the normal. This one was chosen from 12 that r²SCAN relaxed, by their energies, gaps, built-in fields and odd coordinations. It was made with Hf, of which Zr then replaced half. r²SCAN aged it by keeping whichever of 483 local disturbances lowered it, and relaxed its atoms and its period at a fixed area. It is one model of many possible local structures.", "method": "Plane-wave PAW DFT, with waves that fade out about a cutoff of 510 eV and end at 561, the one k-point (¼, ¼, ¼) and 0.01 eV of Gaussian smearing. The meta-GGA r²SCAN and the screened hybrid HSE06 each relaxed all the atoms, at a fixed lattice. A layer's band edges are calculated apart, in the same functional on a k-mesh, and lined up by the potential at its inner atoms. They are the bulk material's, and lack a thin layer's confinement, though a monolayer's are those of the lone sheet. A crystal's have r²SCAN's shift from spin–orbit coupling, which nothing else has, and a glass's lie in the tails of its bands. The edges of amorphous Hf₀.₅Zr₀.₅O₂ are the mean highest filled and lowest empty levels of 6 bulk cells of about 110 atoms each of amorphous HfO₂ and amorphous ZrO₂. They lie in its bands' tails, lack spin–orbit coupling, and in HSE06 scatter by 0.11 and 0.05 eV. Learned potentials quenched those cells, which were picked from more for a low energy and a wide gap, and DFT relaxed them. The edges of amorphous SiO₂ are the mean highest filled and lowest empty levels of 6 bulk cells of about 110 atoms, less any on an atom that lacks a bond. They lie in its bands' tails, lack spin–orbit coupling, and in HSE06 scatter by 0.03 and 0.02 eV. Learned potentials quenched those cells, which were picked from more for a low energy and a wide gap, and DFT relaxed them.", "known_errors": "Against 36 measured valence offsets at insulators, HSE06 was 0.73 eV off on average (36% of their size), mostly too low. That missed our marks, but beat predicting no change between like cases. Against 21 measured barriers for electrons, counted from either edge of the channel, HSE06 was 0.62 eV off on average (19% of their size). That missed our marks, but beat predicting no change between like cases. Laboratories differ by over 1 eV on several of these pairs, and many samples have an interlayer that these stacks lack. So small an interface with a glass has a dipole of its own: over the unstrained models of SiO₂ on Si(001), HSE06's barrier for holes runs from 3.4 to 4.1 eV, a range of 18%.", "band_offsets": [{"at": "interface 1, amorphous Hf₀.₅Zr₀.₅O₂ under amorphous SiO₂", "from": "amorphous Hf₀.₅Zr₀.₅O₂", "into": "amorphous SiO₂", "barrier for holes, eV": {"HSE06": 0.78, "HISS": 0.89, "TASK": 0.78, "r²SCAN": 0.68}, "barrier for electrons, eV": {"HSE06": 1.38, "HISS": 1.55, "TASK": 2.72, "r²SCAN": 1.47}}, {"at": "interface 2, amorphous Hf₀.₅Zr₀.₅O₂ over amorphous SiO₂", "from": "amorphous Hf₀.₅Zr₀.₅O₂", "into": "amorphous SiO₂", "barrier for holes, eV": {"HSE06": 0.48, "HISS": 0.61, "TASK": 0.49, "r²SCAN": 0.4}, "barrier for electrons, eV": {"HSE06": 1.68, "HISS": 1.83, "TASK": 3.01, "r²SCAN": 1.74}}], "layers": [{"material": "amorphous Hf₀.₅Zr₀.₅O₂", "heights_angstrom": [0.0, 12.3], "bulk_gap_eV": {"HSE06": 5.31, "HISS": 6.11, "TASK": 5.0, "r²SCAN": 4.22}, "HSE06's slope of an electron's energy along z, eV/nm, by a fit that is drawn towards zero where the sites scatter": 0.17}, {"material": "amorphous SiO₂", "heights_angstrom": [12.3, 24.5], "bulk_gap_eV": {"HSE06": 7.47, "HISS": 8.54, "TASK": 8.5, "r²SCAN": 6.36}, "HSE06's slope of an electron's energy along z, eV/nm, by a fit that is drawn towards zero where the sites scatter": 0.07}], "this_cell's_own_gap_at_its_k_point_eV": {"HSE06": 5.28, "HISS": 6.11, "TASK": 4.86, "r²SCAN": 4.15}, "structure_in_HSE06": {"lattice_angstrom": [[11.0, 0.0, 0.0], [0.0, 11.0, 0.0], [0.0, 0.0, 24.482]], "symbols": ["Zr", "Hf", "Zr", "Hf", "Zr", "Hf", "Zr", "Hf", "Zr", "Hf", "Zr", "Hf", "Zr", "Hf", "Zr", "Hf", "Zr", "Hf", "Zr", "Hf", "Zr", "Hf", "Zr", "Hf", "Zr", "Hf", "Zr", "Hf", "Zr", "Hf", "Zr", "Hf", "Zr", "Hf", "Zr", "Hf", "Zr", "Hf", "Zr", "Hf", "O", "O", "O", "O", "O", "O", "O", "O", "O", "O", "O", "O", "O", "O", "O", "O", "O", "O", "O", "O", "O", "O", "O", "O", "O", "O", "O", "O", "O", "O", "O", "O", "O", "O", "O", "O", "O", "O", "O", "O", "O", "O", "O", "O", "O", "O", "O", "O", "O", "O", "O", "O", "O", "O", "O", "O", "O", "O", "O", "O", "O", "O", "O", "O", "O", "O", "O", "O", "O", "O", "O", "O", "O", "O", "O", "O", "O", "O", "O", "O", "Si", "Si", "Si", "Si", "Si", "Si", "Si", "Si", "Si", "Si", "Si", "Si", "Si", "Si", "Si", "Si", "Si", "Si", "Si", "Si", "Si", "Si", "Si", "Si", "Si", "Si", "Si", "Si", "Si", "Si", "Si", "Si", "Si", "Si", "Si", "O", "O", "O", "O", "O", "O", "O", "O", "O", "O", "O", "O", "O", "O", "O", "O", "O", "O", "O", "O", "O", "O", "O", "O", "O", "O", "O", "O", "O", "O", "O", "O", "O", "O", "O", "O", "O", "O", "O", "O", "O", "O", "O", "O", "O", "O", "O", "O", "O", "O", "O", "O", "O", "O", "O", "O", "O", "O", "O", "O", "O", "O", "O", "O", "O", "O", "O", "O", "O", "O"], "positions_angstrom": [[10.14, 10.78, 9.77], [1.13, 2.02, 5.02], [1.86, 2.24, 8.57], [8.02, 7.37, 0.15], [7.28, 10.12, 1.5], [4.04, 10.34, 9.01], [9.22, 0.39, 6.11], [7.79, 6.03, 9.02], [9.83, 7.33, 6.29], [7.99, 2.89, 10.66], [6.54, 6.24, 5.72], [7.89, 4.99, 3.23], [9.35, 8.28, 3.43], [1.68, 7.42, 8.86], [3.72, 10.48, 3.55], [4.32, 7.6, 0.94], [9.05, 3.66, 6.61], [4.15, 8.38, 6.2], [10.42, 7.67, 11.0], [5.13, 4.01, 9.32], [3.3, 10.77, 0.27], [1.66, 7.64, 3.3], [7.07, 9.37, 11.06], [4.21, 1.66, 11.47], [10.84, 4.63, 9.3], [9.27, 1.92, 3.12], [10.61, 4.67, 1.17], [10.8, 10.32, 1.3], [0.38, 5.02, 4.38], [2.77, 5.18, 6.65], [2.22, 2.12, 2.1], [5.67, 1.96, 2.74], [6.78, 0.99, 8.29], [4.91, 7.37, 9.4], [0.89, 10.11, 7.21], [0.29, 2.63, 11.96], [6.71, 10.11, 4.88], [4.47, 2.21, 6.4], [3.98, 5.05, 3.7], [2.61, 5.07, 11.52], [10.18, 6.55, 18.64], [3.94, 6.28, 21.82], [0.43, 8.92, 9.68], [0.32, 1.89, 13.83], [2.48, 2.92, 17.47], [3.48, 5.9, 13.1], [9.07, 9.28, 10.73], [0.43, 6.14, 14.77], [5.06, 4.61, 14.7], [3.81, 5.78, 10.01], [3.39, 9.32, 15.67], [4.93, 2.46, 16.37], [5.07, 4.82, 17.31], [7.04, 1.28, 0.95], [2.75, 8.79, 4.54], [10.17, 5.32, 6.08], [8.43, 10.77, 20.55], [5.22, 9.73, 13.49], [3.94, 5.93, 24.41], [5.38, 8.5, 22.36], [7.71, 5.86, 14.27], [1.74, 10.29, 23.05], [5.86, 10.82, 2.95], [1.27, 5.52, 8.09], [5.96, 5.5, 3.65], [7.61, 6.55, 18.36], [6.33, 10.95, 22.14], [10.38, 10.58, 18.71], [5.83, 5.76, 8.19], [8.7, 5.89, 1.53], [8.97, 6.63, 12.01], [5.45, 1.56, 12.98], [4.71, 10.17, 5.24], [7.05, 3.71, 0.08], [10.45, 0.04, 23.93], [9.47, 7.8, 14.4], [6.09, 10.45, 9.66], [0.05, 3.04, 8.11], [0.97, 0.42, 8.72], [3.37, 1.28, 9.58], [0.64, 5.91, 2.33], [2.2, 6.01, 4.66], [7.27, 8.2, 13.08], [4.49, 6.31, 5.64], [3.08, 1.82, 24.28], [3.17, 7.03, 7.52], [3.62, 8.37, 20.31], [9.64, 4.16, 14.38], [0.22, 1.56, 3.01], [7.21, 3.81, 15.84], [6.9, 4.61, 10.26], [0.22, 9.1, 2.97], [7.01, 9.05, 18.66], [9.1, 5.46, 16.52], [5.36, 7.3, 14.5], [1.04, 7.52, 22.69], [1.28, 3.91, 5.87], [3.19, 8.5, 9.71], [9.82, 4.16, 3.24], [9.79, 6.5, 9.34], [3.89, 3.91, 5.38], [3.43, 9.28, 1.92], [2.56, 1.04, 3.97], [7.81, 4.33, 22.12], [1.63, 3.55, 3.45], [5.93, 2.9, 7.65], [4.9, 0.57, 7.59], [0.3, 0.2, 5.68], [3.45, 3.7, 7.99], [0.29, 1.44, 16.95], [5.33, 7.35, 17.55], [3.43, 6.71, 2.51], [10.94, 7.13, 4.47], [1.42, 3.56, 10.37], [1.59, 0.26, 1.31], [0.98, 8.64, 15.04], [10.45, 6.18, 21.23], [1.02, 1.88, 22.71], [5.11, 8.74, 7.96], [2.44, 1.66, 6.66], [6.16, 10.38, 18.31], [8.4, 4.76, 15.25], [6.43, 7.53, 18.71], [4.21, 6.21, 17.29], [4.32, 6.04, 14.46], [7.01, 1.18, 13.14], [10.66, 6.61, 22.78], [3.89, 5.15, 23.0], [2.31, 9.35, 14.47], [4.71, 7.56, 21.2], [8.4, 7.05, 13.43], [0.45, 0.35, 22.72], [9.91, 10.21, 20.22], [6.17, 8.66, 14.23], [10.67, 7.23, 20.01], [0.24, 4.56, 14.52], [9.68, 3.1, 19.18], [6.11, 9.73, 23.13], [3.35, 9.95, 17.15], [5.59, 3.91, 16.06], [8.36, 2.86, 21.76], [8.92, 5.72, 18.1], [7.03, 0.51, 20.81], [0.88, 2.95, 17.21], [8.0, 2.4, 0.21], [1.97, 2.82, 23.65], [2.59, 7.88, 19.15], [0.07, 7.6, 14.23], [6.7, 4.64, 23.26], [1.6, 8.69, 23.62], [3.38, 2.0, 16.48], [9.99, 0.66, 17.56], [4.19, 9.3, 12.28], [1.84, 1.42, 13.92], [7.65, 10.84, 15.85], [2.35, 9.08, 18.08], [10.78, 5.38, 23.84], [1.21, 7.57, 19.85], [9.89, 8.61, 20.35], [0.48, 8.06, 7.19], [7.35, 10.88, 12.25], [2.39, 1.88, 12.43], [8.05, 6.76, 7.12], [2.94, 8.7, 13.11], [5.99, 0.28, 19.61], [3.1, 6.49, 18.44], [0.15, 3.47, 18.57], [4.75, 9.83, 17.87], [9.42, 7.48, 23.28], [5.25, 10.27, 24.4], [2.83, 9.72, 7.38], [8.71, 4.33, 18.88], [0.7, 3.87, 15.91], [9.14, 1.81, 18.35], [5.21, 4.23, 22.79], [2.61, 4.12, 22.91], [9.85, 3.68, 10.96], [9.31, 2.82, 1.1], [7.87, 2.41, 12.52], [5.12, 8.32, 11.36], [6.17, 8.18, 5.5], [6.8, 0.27, 17.15], [9.07, 0.17, 1.99], [9.28, 9.08, 5.33], [3.48, 6.29, 15.84], [5.35, 1.7, 4.67], [3.98, 0.9, 1.91], [7.21, 2.09, 20.95], [7.33, 10.68, 6.72], [9.67, 2.87, 20.79], [3.9, 10.58, 11.34], [7.44, 0.9, 14.67], [6.94, 7.6, 9.88], [7.63, 4.43, 5.44], [5.98, 2.21, 10.12], [7.04, 9.38, 15.39], [2.78, 2.14, 15.0], [1.1, 6.27, 10.56], [10.93, 10.92, 21.27], [9.19, 10.9, 16.37], [5.89, 7.14, 20.18], [8.22, 0.61, 4.38], [4.21, 3.38, 2.54], [8.35, 6.67, 4.35], [8.56, 2.07, 23.18], [1.96, 10.85, 14.08], [1.01, 4.34, 13.07], [3.17, 8.62, 24.0], [0.37, 7.86, 12.68], [10.89, 0.93, 11.13], [10.01, 2.37, 5.22], [9.04, 8.75, 1.4], [7.48, 9.34, 23.91], [6.23, 8.01, 1.23], [8.44, 1.11, 9.71], [0.76, 8.72, 0.49], [3.09, 0.52, 17.03], [7.55, 9.15, 3.31], [8.4, 1.85, 7.21], [8.82, 4.26, 8.53], [7.39, 3.02, 3.01], [4.01, 3.63, 11.09], [1.19, 3.29, 0.57], [9.86, 10.34, 7.78], [6.79, 6.17, 23.67]]}, "run_times": ["r²SCAN relaxation (225 atoms): 88 s on 16 vCPUs (AMD EPYC).", "r²SCAN single point with a search for lower states in the DFT code (225 atoms): 170 s on 16 vCPUs (AMD EPYC).", "HSE06 relaxation (225 atoms): 561 s on 16 vCPUs (AMD EPYC).", "HSE06 single point with a search for lower states in the DFT code (225 atoms): 45 s on one H200.", "HISS single point with a search for lower states in the DFT code (225 atoms): 69 s on one H200.", "TASK single point with a search for lower states in the DFT code (225 atoms): 179 s on 16 vCPUs (AMD EPYC)."]}